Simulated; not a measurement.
{"property": "how strain changes a point defect's energies", "host": "zinc-blende GaAs", "formula": "GaAs", "defect": "Ta on a site of Ga", "symbol": "Ta_Ga", "method": "Plane-wave PAW DFT, in a supercell of 256 sites with one k-point away from Γ, Gaussian smearing of 0.01 eV and no symmetry, at 0 K and without vibrations, dispersion or spin–orbit coupling. Each charge starts from its own lowest site, structure and spin, which a search of many sites, rebonded shapes and random moves had found in r²SCAN and HSE06, without strain. HSE06 relaxed the atoms to 0.005 eV/Å without strain, and to 0.01 at each strain of the series. DD-r²SCAN and r²SCAN each moved the atoms again, without strain. Each method has its own lattice and elastic constants, and its cutoff's middle is 390 eV in HSE06, 450 eV in DD-r²SCAN and 450 eV in r²SCAN. DD-r²SCAN is a dielectric-dependent global hybrid on r²SCAN, whose 8.6% of exact exchange is the inverse of r²SCAN's optical permittivity. G₀W₀ gives only the slope of the host's gap, on r²SCAN's orbitals and lattice and among 6×6×6 k-points, and warned that its gap or screening isn't converged. Each relaxed cell was searched for lower electronic states, with an open shell's net spin held. A strained one starts from the unstrained structure and magnetic order, so another form may come lower under strain. Dipoles come from the stress less the perfect supercell's, averaged over the defect's own symmetry. Charged formation energies have Kumagai and Oba's correction, with r²SCAN's static permittivity and its slope in the strain. Their dipoles take the band edge's own slope, in place of the program's estimated offset.", "known_error": "Against measurements, and as a share of their mean size, HSE06 missed the volumes of 12 dopants in Si, Ge, GaAs and diamond by 20% on average, the pressure shifts of 16 levels in Si, Ge, GaAs and InP by 19%, and the traceless dipoles of 6 defects in Si and diamond by 26%, with every clear sign right. Most of those levels' shifts are largely the band's own. No other host was checked, and so no oxide or nitride.", "definitions": "Strain and stress are positive in tension. The conventional cell's a lies along x and its b in the plane of x and y, and tensors are listed as xx, yy, zz, yz, xz and xy. The elastic dipole is minus the formation energy's slope in the strain, with the atoms' chemical potentials fixed. The relaxation volume is that energy's slope in the pressure, where 1 Å³ is 6.24 meV/GPa. It's the crystal's change of volume at a fixed number of sites. An atom's listed neighbours are only its nearest, and may leave out bonds that are over about a tenth longer. A charged defect's values depend on where its electrons go, and have the Fermi level tied to the valence band's top unless they name the conduction band. Where a strain splits either edge, dipoles and slopes take its mean, while the series takes the highest valence state and the lowest conduction one. Under biaxial strain the crystal is a film on the named plane with a free face, and under uniaxial stress a bar along the named direction with free sides, both by linear elasticity. Planes or directions that are alike in HSE06 are listed apart where another method tells them apart. They may be alike only by chance. Otherwise that method's state has less symmetry, or a slight distortion was averaged away in HSE06, and then which of them is singled out is arbitrary. Slopes are for the printed orientation under each equivalent plane or direction. The series takes at each sign the one that lowers the energy most, as if the defect could turn. Each charge is oriented and turned by itself, so the difference of two charges' printed slopes needn't be a level's.", "notes": [], "host_crystal": {"space_group": "F-43m", "a_b_c_Å": {"HSE06": [5.684, 5.684, 5.684], "DD-r²SCAN": [5.658, 5.658, 5.658], "r²SCAN": [5.668, 5.668, 5.668]}, "volume_per_atom_Å3": {"HSE06": 22.95, "DD-r²SCAN": 22.64, "r²SCAN": 22.76}, "bulk_modulus_GPa": {"HSE06": 72, "DD-r²SCAN": 75, "r²SCAN": 72}, "elastic_constants_in_HSE06_GPa": {"C11": 117, "C12": 50, "C44": 60}, "band_gap_eV": {"HSE06": 1.28, "DD-r²SCAN": 1.4, "r²SCAN": 0.96}, "gap_under_pressure_meV_per_GPa": {"HSE06": 117.0, "DD-r²SCAN": 113.9, "r²SCAN": 110.7, "G₀W₀": 123.9}, "dipole_to_add_per_unit_charge_for_the_conduction_band_in_HSE06_eV": [8.4, 8.4, 8.4, 0.0, 0.0, 0.0]}, "states": [{"charge": 2, "net_spin_μB": 0, "structure_in_HSE06": {"point_group_within_0.04_Å": "-43m", "in_words": "One Ta has 4 As at 2.48 Å, and lies on a site of Ga, which in the perfect crystal has 4 neighbours at a mean 2.46 Å.", "nearest_atoms_Å": ["Ta 0.00 0.00 0.00", "As -1.43 -1.43 -1.43", "As 1.43 1.43 -1.43", "As 1.43 -1.43 1.43", "As -1.43 1.43 1.43"]}, "Bader_charges_and_volumes_in_HSE06": "Ta +1.56 e and 18.6 Å³; the perfect host's As -0.82 e and 29.4 Å³; the perfect host's Ga +0.82 e and 16.5 Å³", "elastic_dipole_eV": {"HSE06": [5.4, 5.4, 5.4, 0.0, 0.0, 0.0], "DD-r²SCAN": [5.7, 5.7, 5.7, 0.0, 0.0, 0.0], "r²SCAN": [5.6, 5.6, 5.6, 0.0, 0.0, 0.0]}, "relaxation_volume_Å3": {"HSE06": 12.1, "DD-r²SCAN": 12.2, "r²SCAN": 12.4}, "relaxation_volume_with_the_Fermi_level_at_the_conduction_band_Å3": {"HSE06": 49.6, "DD-r²SCAN": 48.7, "r²SCAN": 47.9}, "slopes_of_the_formation_energy": {"meV_per_%_of_biaxial_strain": {"(0 0 1), (0 1 0), (1 0 0)": {"HSE06": -62, "DD-r²SCAN": -65, "r²SCAN": -64}}, "meV_per_%_of_strain_under_uniaxial_stress": {"[1 1 0], [1 -1 0], [1 0 -1], [0 1 1], [0 1 -1], [1 0 1]": {"HSE06": -31, "DD-r²SCAN": -32, "r²SCAN": -32}}}}, {"charge": 1, "net_spin_μB": 1, "structure_in_HSE06": {"point_group_within_0.04_Å": "-42m", "in_words": "One Ta has 4 As at 2.51 Å, and lies on a site of Ga, which in the perfect crystal has 4 neighbours at a mean 2.46 Å. The largest moments, in μB, are 0.76 on Ta.", "nearest_atoms_Å": ["Ta 0.00 0.00 0.00", "As -1.47 -1.44 -1.44", "As 1.47 1.44 -1.44", "As 1.47 -1.44 1.44", "As -1.47 1.44 1.44"]}, "Bader_charges_and_volumes_in_HSE06": "Ta +1.46 e and 19.4 Å³", "elastic_dipole_eV": {"HSE06": [5.2, 3.4, 3.4, 0.0, 0.0, 0.0], "DD-r²SCAN": [4.9, 3.0, 4.9, 0.0, 0.0, 0.0], "r²SCAN": [4.8, 2.9, 4.8, 0.0, 0.0, 0.0]}, "relaxation_volume_Å3": {"HSE06": 8.9, "DD-r²SCAN": 9.2, "r²SCAN": 9.3}, "relaxation_volume_with_the_Fermi_level_at_the_conduction_band_Å3": {"HSE06": 27.7, "DD-r²SCAN": 27.4, "r²SCAN": 27.0}, "slopes_of_the_formation_energy": {"meV_per_%_of_biaxial_strain": {"(0 0 1)": {"HSE06": -57, "DD-r²SCAN": -37, "r²SCAN": -36}, "(0 1 0)": {"HSE06": -57, "DD-r²SCAN": -73, "r²SCAN": -71}, "(1 0 0)": {"HSE06": -25, "DD-r²SCAN": -37, "r²SCAN": -36}}, "meV_per_%_of_strain_under_uniaxial_stress": {"[1 1 0], [1 -1 0]": {"HSE06": -28, "DD-r²SCAN": -18, "r²SCAN": -18}, "[1 0 -1], [1 0 1]": {"HSE06": -28, "DD-r²SCAN": -36, "r²SCAN": -35}, "[0 1 1], [0 1 -1]": {"HSE06": -12, "DD-r²SCAN": -18, "r²SCAN": -18}}}}, {"charge": 0, "net_spin_μB": 2, "structure_in_HSE06": {"point_group_within_0.04_Å": "-43m", "in_words": "One Ta has 4 As at 2.53 Å, and lies on a site of Ga, which in the perfect crystal has 4 neighbours at a mean 2.46 Å. The largest moments, in μB, are 1.41 on Ta.", "nearest_atoms_Å": ["Ta 0.00 0.00 0.00", "As -1.46 -1.46 -1.46", "As 1.46 1.46 -1.46", "As 1.46 -1.46 1.46", "As -1.46 1.46 1.46"]}, "Bader_charges_and_volumes_in_HSE06": "Ta +1.31 e and 20.4 Å³", "elastic_dipole_eV": {"HSE06": [3.5, 3.5, 3.5, 0.0, 0.0, 0.0], "DD-r²SCAN": [3.8, 3.8, 3.8, 0.0, 0.0, 0.0], "r²SCAN": [3.6, 3.6, 3.6, 0.0, 0.0, 0.0]}, "relaxation_volume_Å3": {"HSE06": 7.8, "DD-r²SCAN": 8.1, "r²SCAN": 7.9}, "slopes_of_the_formation_energy": {"meV_per_%_of_biaxial_strain": {"(0 0 1), (0 1 0), (1 0 0)": {"HSE06": -40, "DD-r²SCAN": -43, "r²SCAN": -41}}, "meV_per_%_of_strain_under_uniaxial_stress": {"[1 1 0], [1 -1 0], [1 0 -1], [0 1 1], [0 1 -1], [1 0 1]": {"HSE06": -20, "DD-r²SCAN": -21, "r²SCAN": -20}}}}], "levels": [{"transition": "(+2/+1)", "above_the_valence_band_eV": {"HSE06": 0.16, "DD-r²SCAN": 0.16, "r²SCAN": 0.05}, "growth_of_its_distance_from_the_valence_band_meV_per_GPa": {"HSE06": -20, "DD-r²SCAN": -19, "r²SCAN": -20}, "growth_of_its_distance_from_the_conduction_band_meV_per_GPa": {"HSE06": 137, "DD-r²SCAN": 132, "r²SCAN": 130}}, {"transition": "(+1/0)", "above_the_valence_band_eV": {"HSE06": 0.57, "DD-r²SCAN": 0.51, "r²SCAN": 0.37}, "growth_of_its_distance_from_the_valence_band_meV_per_GPa": {"HSE06": -7, "DD-r²SCAN": -7, "r²SCAN": -9}, "growth_of_its_distance_from_the_conduction_band_meV_per_GPa": {"HSE06": 124, "DD-r²SCAN": 121, "r²SCAN": 119}}], "agreement_of_the_methods": "Each of the defect's volumes and slopes has 3 methods. Of the 19 that aren't close to zero, they agree on every sign, and their range is a median 6% of the largest size. They agree on the order of the charges' volumes.", "series_in_HSE06": {"hydrostatic_pressure": {"volume_change_%": [-1.5, 0.0, 1.5], "pressure_GPa": [1.12, 0.0, -1.04], "band_gap_eV": [1.413, 1.285, 1.158], "charge_+2": {"change_in_formation_energy_meV": [82, 0, -78], "the_same_at_the_conduction_band_meV": [338, 0, -331], "mean_distance_from_Ta_to_its_4_nearest_As_Å": [2.474, 2.481, 2.488]}, "charge_+1": {"change_in_formation_energy_meV": [61, 0, -58], "the_same_at_the_conduction_band_meV": [189, 0, -184], "mean_distance_from_Ta_to_its_4_nearest_As_Å": [2.501, 2.509, 2.517]}, "charge_0": {"change_in_formation_energy_meV": [54, 0, -51], "mean_distance_from_Ta_to_its_4_nearest_As_Å": [2.518, 2.527, 2.536]}, "(+2/+1)_above_the_valence_band_eV": [0.139, 0.159, 0.179], "(+1/0)_above_the_valence_band_eV": [0.559, 0.566, 0.573]}, "biaxial_strain_on_(0 0 1)_unless_another_is_named": {"strain_%": [-2.0, -1.0, 0.0, 1.0, 2.0], "stress_GPa": [-2.67, -1.29, 0.0, 1.2, 2.32], "volume_change_per_unit_strain": 1.15, "band_gap_eV": [1.392, 1.342, 1.285, 1.114, 0.947], "rise_of_the_valence_top_beyond_its_mean_slope_meV": [82, 39, 0, 72, 141], "what_spin–orbit_coupling_would_add_to_that_rise_meV": [1, 1, 0, -29, -48], "charge_+2": {"change_in_formation_energy_meV": [269, 135, 0, 78, 143], "the_same_at_the_conduction_band_meV": [484, 250, 0, -263, -532], "mean_distance_from_Ta_to_its_4_nearest_As_Å": [2.47, 2.476, 2.481, 2.486, 2.492]}, "charge_+1": {"plane": ["(1 0 0)", "(1 0 0)", null, "(0 0 1)", "(0 0 1)"], "change_in_formation_energy_meV": [117, 60, 0, 8, 5], "the_same_at_the_conduction_band_meV": [224, 117, 0, -163, -333], "mean_distance_from_Ta_to_its_4_nearest_As_Å": [2.498, 2.503, 2.509, 2.516, 2.522]}, "charge_0": {"change_in_formation_energy_meV": [71, 38, 0, -42, -86], "mean_distance_from_Ta_to_its_4_nearest_As_Å": [2.514, 2.52, 2.527, 2.534, 2.541]}, "(+2/+1)_above_the_valence_band_eV": [0.007, 0.084, 0.159, 0.089, 0.021], "(+1/0)_above_the_valence_band_eV": [0.521, 0.544, 0.566, 0.516, 0.475]}, "uniaxial_stress_along_[1 1 0]_unless_another_is_named": {"strain_%": [-1.0, 0.0, 1.0], "stress_GPa": [-1.25, 0.0, 1.19], "volume_change_per_unit_strain": 0.56, "band_gap_eV": [1.27, 1.285, 1.2], "rise_of_the_valence_top_beyond_its_mean_slope_meV": [59, 0, 34], "what_spin–orbit_coupling_would_add_to_that_rise_meV": [-24, 0, -7], "charge_+2": {"change_in_formation_energy_meV": [145, 0, 35], "the_same_at_the_conduction_band_meV": [116, 0, -134], "mean_distance_from_Ta_to_its_4_nearest_As_Å": [2.478, 2.481, 2.484]}, "charge_+1": {"direction": ["[0 1 1]", null, "[1 1 0]"], "change_in_formation_energy_meV": [68, 0, 4], "the_same_at_the_conduction_band_meV": [54, 0, -81], "mean_distance_from_Ta_to_its_4_nearest_As_Å": [2.506, 2.509, 2.512]}, "charge_0": {"change_in_formation_energy_meV": [18, 0, -21], "mean_distance_from_Ta_to_its_4_nearest_As_Å": [2.524, 2.527, 2.53]}, "(+2/+1)_above_the_valence_band_eV": [0.082, 0.159, 0.128], "(+1/0)_above_the_valence_band_eV": [0.516, 0.566, 0.542]}}, "run_times": ["HSE06 relaxation and search for lower states of the perfect supercell, in the DFT code (256 atoms): 90 s on one H200.", "HSE06 relaxation and search for lower states, in the DFT code, 3 runs (256 atoms): 103 to 370 s each on one H100.", "HSE06 relaxations and searches for lower states under strain of the perfect supercell, in the DFT code, 5 runs (256 atoms): 169 to 311 s each on one H200.", "HSE06 relaxations and searches for lower states under strain, in the DFT code, 3 runs (256 atoms): 751 to 2,266 s each on one H100.", "DD-r²SCAN relaxation and search for lower states of the perfect supercell, in the DFT code (256 atoms): 122 s on one H200.", "DD-r²SCAN relaxation and search for lower states, in the DFT code, 3 runs (256 atoms): 123 to 383 s each on one H100.", "r²SCAN relaxation and search for lower states of the perfect supercell, in the DFT code (256 atoms): 281 s on 32 vCPUs (AMD EPYC).", "r²SCAN relaxation and search for lower states, in the DFT code, 3 runs (256 atoms): 706 to 3,019 s each on 32 vCPUs (AMD EPYC, AMD EPYC 9755)."]}